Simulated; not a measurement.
{"property": "segregation of a dopant, solute or vacancy to a planar fault", "host": "InN", "host_structure": "wurtzite", "fault": "I1 stacking fault on (0 0 0 1)", "guest": "Sc on a site of In, neutral", "series": ["Guests on sites of In at the I1 stacking fault on (0 0 0 1) in wurtzite InN"], "definition": "A segregation energy is that of the cell with the guest at a site, less that with it at the reference, 12.5 Å from the fault's middle. A negative one means that the fault binds the guest. The record is for this charge alone, which needn't be the stable one.", "method": "r²SCAN, with plane waves and PAW, in a fixed periodic cell of 216 sites, in which the faults lie 26 Å apart and the guest 12.3 Å from its images. The learned potential PET-MAD, which knows no charge, relaxed 24 starts, with the guest or its neighbours pushed off each site. r²SCAN relaxed every atom, from each ideal site, shaken and without symmetry. The plane waves faded out smoothly about a cutoff of 510 eV, with Gaussian smearing of 0.01 eV, and energies are taken to zero width. The k-mesh was 2×2×1, shifted off Γ. The DFT code's search for lower electronic states ran on each final structure, and included magnetic ones. HSE06 and PBEsol repeated the main sites as single points on r²SCAN's structures, at 480 and 480 eV. The structures were scaled by 0.998 for PBEsol, which brings the pure host to that functional's own volume. There is no spin–orbit coupling, and no vibration or temperature. Neighbours are listed out to 2.64 Å, or to 1.22 times the nearest one's distance if that is more.", "known_errors": "No segregation energy has been checked against a measurement. Wider or longer cells moved ten guests' energies by 0.003 eV (3%) on average, and at most by 0.019. A search with about three times the starts, and harder shakes, changed one of 32 cases drawn at random by over 0.01 eV: an interstitial H, by 0.08. None of those guests had a lone pair.", "segregation_energy_on_the_site_nearest_the_fault's_middle_eV": {"r2SCAN": 0.018, "HSE06": 0.018, "PBEsol": 0.02}, "agreement": "The methods agree on the sign. They span 0.002, or 11% of their mean size.", "lowest_site_near_the_fault": {"height_ang": 4.65, "segregation_energy_eV": {"r2SCAN": 0.001, "HSE06": 0.001, "PBEsol": 0.001}}, "sites": [{"height_ang": -1.09, "segregation_energy_eV": {"r2SCAN": 0.018, "HSE06": 0.018, "PBEsol": 0.02}, "r2SCAN": {"without_the_guest": {"stacking": "cubic", "neighbours_ang": "3 N at 2.163, 1 N at 2.176", "bader_charge_e": 1.55}, "neighbours_ang": "3 N at 2.106, 1 N at 2.117", "move_off_the_site_ang": 0.01, "bader_charge_e": 1.92, "gap_on_a_mesh_that_misses_the_band_edges_eV": 1.12}}, {"height_ang": 1.78, "segregation_energy_eV": {"r2SCAN": 0.034, "HSE06": 0.034, "PBEsol": 0.031}, "r2SCAN": {"without_the_guest": {"stacking": "hexagonal", "neighbours_ang": "3 N at 2.164, 1 N at 2.170", "bader_charge_e": 1.54}, "neighbours_ang": "1 N at 2.102, 3 N at 2.108", "move_off_the_site_ang": 0.01, "bader_charge_e": 1.91, "gap_on_a_mesh_that_misses_the_band_edges_eV": 1.11}}, {"height_ang": -3.95, "segregation_energy_eV": {"r2SCAN": 0.005}, "r2SCAN": {"without_the_guest": {"stacking": "hexagonal", "neighbours_ang": "3 N at 2.162, 1 N at 2.169", "bader_charge_e": 1.55}, "neighbours_ang": "4 N at 2.107", "move_off_the_site_ang": 0.01, "bader_charge_e": 1.92, "gap_on_a_mesh_that_misses_the_band_edges_eV": 1.12}}, {"height_ang": 4.65, "segregation_energy_eV": {"r2SCAN": 0.001, "HSE06": 0.001, "PBEsol": 0.001}, "r2SCAN": {"without_the_guest": {"stacking": "hexagonal", "neighbours_ang": "3 N at 2.162, 1 N at 2.170", "bader_charge_e": 1.55}, "neighbours_ang": "4 N at 2.107", "move_off_the_site_ang": 0.01, "bader_charge_e": 1.92, "gap_on_a_mesh_that_misses_the_band_edges_eV": 1.11}}, {"height_ang": 10.37, "segregation_energy_eV": {"r2SCAN": 0.0}, "r2SCAN": {"without_the_guest": {"stacking": "hexagonal", "neighbours_ang": "3 N at 2.162, 1 N at 2.170", "bader_charge_e": 1.55}, "neighbours_ang": "4 N at 2.107", "move_off_the_site_ang": 0.01, "bader_charge_e": 1.92, "gap_on_a_mesh_that_misses_the_band_edges_eV": 1.1}}, {"height_ang": -12.54, "role": "the reference", "stands_at_eV": 0.0, "r2SCAN": {"without_the_guest": {"stacking": "hexagonal", "neighbours_ang": "3 N at 2.162, 1 N at 2.170", "bader_charge_e": 1.55}, "neighbours_ang": "4 N at 2.107", "move_off_the_site_ang": 0.01, "bader_charge_e": 1.92, "gap_on_a_mesh_that_misses_the_band_edges_eV": 1.1}}], "change_in_the_fault's_energy_for_each_percent_of_those_sites_mJ_per_m2": {"about": "It's an estimate for dilute guests spread at random, with no segregation. One part sums the energies on the 4 atomic planes of In nearest the fault, and is uncertain by about 0.3, from the reference alone. The other is from the clean fault's energies in the DFT code under biaxial strains of ±2%, as each per cent changes the lattice by −0.026%, taken as alike along all axes.", "r2SCAN": 0.7, "its_parts": {"from_the_sites": 0.9, "from_the_lattice": -0.2}}, "relaxation_volume_at_the_reference_from_the_cell's_pressure_r2SCAN_ang3": -2.5, "clean_fault_r2SCAN": {"energy_mJ_per_m2": 40.8, "expansion_along_the_normal_ang": 0.02, "volume_for_each_site_ang3": 15.6}, "perfect_crystal_r2SCAN": {"space_group": "P6_3mc (186)", "unstrained_cell_to_which_the_indices_refer": {"a_ang": 3.548, "b_ang": 3.548, "c_ang": 5.722, "alpha": 90.0, "beta": 90.0, "gamma": 120.0}, "bulk_modulus_at_fixed_shape_and_sites_GPa": 140, "unstrained_gap_eV": 0.08}, "structures_r2SCAN": {"about": "The atoms are those nearest the guest, in Å from it, with z along the fault's normal.", "cell_ang": [[10.643, -6.145, 0.0], [0.0, 12.289, 0.0], [-1.774, 1.024, 25.769]], "at_a_height_of_-1.09_ang": ["Sc 0.000 0.000 0.000", "N 1.732 -1.000 -0.662", "N -1.731 -1.000 -0.662", "N 0.000 2.000 -0.662", "N 0.000 0.000 2.117", "In 1.774 -1.024 -2.836", "In -1.774 -1.024 -2.836", "In 0.000 2.048 -2.836", "In 1.763 1.018 2.873", "In -1.763 1.018 2.873", "In 0.000 -2.036 2.873", "N 0.000 0.000 -3.537", "In 1.765 3.066 0.011", "In -3.537 -0.004 0.011", "In 3.538 -0.004 0.011", "In -1.772 -3.062 0.011", "In 1.772 -3.062 0.011", "In -1.765 3.066 0.011"], "at_the_reference": ["Sc 0.000 0.000 0.000", "N -1.733 -1.000 -0.661", "N 0.000 0.000 2.107", "N 1.733 -1.000 -0.661", "N 0.000 2.001 -0.661", "In -1.773 -1.024 -2.836", "In 1.773 -1.024 -2.836", "In 0.000 2.048 -2.836", "In -1.763 -1.018 2.857", "In 1.764 -1.018 2.857", "In 0.000 2.036 2.857", "N 0.000 0.000 -3.537", "In 1.767 3.066 0.006", "In 3.539 -0.003 0.006", "In -1.772 -3.063 0.006", "In 1.772 -3.063 0.006", "In -3.539 -0.003 0.006", "In -1.767 3.066 0.006"]}, "run_times": ["r²SCAN relaxation of the perfect crystal, in the DFT code (4 atoms): 14 s on 8 vCPUs (AMD EPYC).", "r²SCAN relaxation of a fault, with single points of it and of the perfect crystal, in the DFT code (18 atoms): 140 s on 16 vCPUs (Intel Xeon).", "a search of a guest's sites and forms on the learned potential PET-MAD (216 atoms): 79 s on 16 vCPUs (Intel Xeon).", "r²SCAN runs of the wide cell without a guest, in the DFT code, 2 runs (216 atoms): 63 to 761 s each on 16 vCPUs (Intel Xeon).", "r²SCAN relaxation and single point of a guest at one site, in the DFT code, 6 runs (216 atoms): 625 to 1,699 s each on 16 vCPUs (AMD EPYC, Intel Xeon, Intel Xeon 6975P-C).", "HSE06 single points on r²SCAN's structures, in the DFT code (216 atoms): 3,417 s on 32 vCPUs (AMD EPYC).", "PBEsol search for the perfect crystal's volume, in the DFT code (4 atoms): 5 s on 8 vCPUs (AMD EPYC).", "PBEsol single points on r²SCAN's structures, in the DFT code, 4 runs (216 atoms): 238 to 598 s each on 16 vCPUs (AMD EPYC, AMD EPYC 9755)."]}